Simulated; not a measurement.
{"series": "The 180° wall on (10-10), the zigzag inversion boundary IDB*, in AlN with about 25% of its Al replaced, in arrangement 2", "what_changes": "the guests", "about": "These values are gathered from the members' own records, and the series may have further members that aren't given here. A pair of members is compared in the methods that have both. The methods disagree on it if two put it in opposite orders, each by more than any stated margin, and it's otherwise too close to tell if one is within that margin. Signs are counted likewise. A percentage is null where the mean size is within the margin. Agreement between methods doesn't show that they're right.", "quantities": [{"quantity": "the wall's energy, in mJ/m²", "methods_and_checks": ["Plane-wave PAW DFT at 0 K in the DFT code. The structures are r²SCAN+rVV10's, and the other methods are single points on those, scaled to their own lattices. No directly measured wall energy was found to check these against."], "members": [{"member": "Ga", "r²SCAN+rVV10": 281.0, "r²SCAN": 268.0, "PBEsol": 272.0, "LDA": 289.0, "HSE06": 268.0}, {"member": "Sc", "r²SCAN+rVV10": 160.0, "r²SCAN": 152.0, "PBEsol": 152.0, "LDA": 161.0, "HSE06": 149.0}, {"member": "Y", "r²SCAN+rVV10": 108.0, "r²SCAN": 100.0, "PBEsol": 104.0, "LDA": 112.0, "HSE06": 95.0}], "agreement": {"margin": 10.0, "all methods": {"on_each_member's_sign": {"agree": 3, "disagree": 0}, "on_each_pair's_order": {"agree": 3, "disagree": 0}}, "r²SCAN against r²SCAN+rVV10": {"on_each_member's_sign": {"agree": 3, "disagree": 0}, "on_each_pair's_order": {"agree": 3, "disagree": 0}, "mean_difference": -9.67, "mean_absolute_difference_as_percent_of_the_mean_size": 5.3, "mean_absolute_difference_in_changes_between_members_as_percent_of_their_mean_size": 2.9}, "PBEsol against r²SCAN+rVV10": {"on_each_member's_sign": {"agree": 3, "disagree": 0}, "on_each_pair's_order": {"agree": 3, "disagree": 0}, "mean_difference": -7.0, "mean_absolute_difference_as_percent_of_the_mean_size": 3.8, "mean_absolute_difference_in_changes_between_members_as_percent_of_their_mean_size": 2.9}, "LDA against r²SCAN+rVV10": {"on_each_member's_sign": {"agree": 3, "disagree": 0}, "on_each_pair's_order": {"agree": 3, "disagree": 0}, "mean_difference": 4.33, "mean_absolute_difference_as_percent_of_the_mean_size": 2.4, "mean_absolute_difference_in_changes_between_members_as_percent_of_their_mean_size": 4.0}, "HSE06 against r²SCAN+rVV10": {"on_each_member's_sign": {"agree": 3, "disagree": 0}, "on_each_pair's_order": {"agree": 3, "disagree": 0}, "mean_difference": -12.3, "mean_absolute_difference_as_percent_of_the_mean_size": 6.7, "mean_absolute_difference_in_changes_between_members_as_percent_of_their_mean_size": 1.2}}}, {"quantity": "the mean barrier to one step of the wall, in mJ/m²", "methods_and_checks": ["Plane-wave PAW DFT at 0 K in the DFT code. The structures are r²SCAN+rVV10's, and the other methods are single points on those, scaled to their own lattices. These barriers are for a periodic cell, and none has been checked against a measurement. In AlN eight defects' effects on one changed by 100% of their mean size, on average, in a cell of twice the area. The wall was held flat, so that all the rows of atoms in one plane reverse together. A wall that moves row by row meets lower barriers."], "members": [{"member": "Ga", "r²SCAN+rVV10": 572.0, "r²SCAN": 571.0, "PBEsol": 527.0, "LDA": 554.0, "HSE06": 568.0}, {"member": "Sc", "r²SCAN+rVV10": 357.0, "r²SCAN": 358.0, "PBEsol": 321.0, "LDA": 336.0, "HSE06": 352.0}, {"member": "Y", "r²SCAN+rVV10": 325.0, "r²SCAN": 325.0, "PBEsol": 291.0, "LDA": 305.0, "HSE06": 321.0}], "agreement": {"margin": 10.0, "all methods": {"on_each_member's_sign": {"agree": 3, "disagree": 0}, "on_each_pair's_order": {"agree": 3, "disagree": 0}}, "r²SCAN against r²SCAN+rVV10": {"on_each_member's_sign": {"agree": 3, "disagree": 0}, "on_each_pair's_order": {"agree": 3, "disagree": 0}, "mean_difference": 0.0, "mean_absolute_difference_as_percent_of_the_mean_size": 0.2, "mean_absolute_difference_in_changes_between_members_as_percent_of_their_mean_size": 0.8}, "PBEsol against r²SCAN+rVV10": {"on_each_member's_sign": {"agree": 3, "disagree": 0}, "on_each_pair's_order": {"agree": 3, "disagree": 0}, "mean_difference": -38.3, "mean_absolute_difference_as_percent_of_the_mean_size": 9.2, "mean_absolute_difference_in_changes_between_members_as_percent_of_their_mean_size": 4.5}, "LDA against r²SCAN+rVV10": {"on_each_member's_sign": {"agree": 3, "disagree": 0}, "on_each_pair's_order": {"agree": 3, "disagree": 0}, "mean_difference": -19.7, "mean_absolute_difference_as_percent_of_the_mean_size": 4.7, "mean_absolute_difference_in_changes_between_members_as_percent_of_their_mean_size": 1.2}, "HSE06 against r²SCAN+rVV10": {"on_each_member's_sign": {"agree": 3, "disagree": 0}, "on_each_pair's_order": {"agree": 3, "disagree": 0}, "mean_difference": -4.33, "mean_absolute_difference_as_percent_of_the_mean_size": 1.0, "mean_absolute_difference_in_changes_between_members_as_percent_of_their_mean_size": 0.4}}}]}